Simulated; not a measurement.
{"property": "local vibrational modes of a defect", "host": "β-Si₃N₄", "formula": "Si3N4", "defect": "C on a site of Si paired with Ge on a site of Si", "symbol": "C_Si–Ge_Si", "charge": "-1", "space_group_of_the_host": "P6_3/m", "series": ["Local modes of C on a site of Si paired with another defect, in β-Si₃N₄", "Local modes of C_Si–Ge_Si in β-Si₃N₄, by charge", "Local modes of C_Si–Ge_Si(-1) across hosts"], "method": "Every value is calculated by DFT, and not measured, in the plane-wave PAW program VASP 6.6.1, and is in the meta-GGA r²SCAN unless it's under another method's name. The cell has 84 sites, on the lattice of r²SCAN in our DFT code, with one mean-value k-point, a cutoff of 500 eV and the PAW files C_GW_new, Ge_d, N_GW_new and Si. Its charge has a uniform background, and its forces no correction for that. Each run began with a rough one in PBEsol, from neutral atoms, whose mismatch in charge can set off a BRMIX warning there. The form and spin that it starts from were the lowest at this charge in HSE06, in a search of many sites, shapes and spins in our DFT code, on an earlier build, in which this charge is stable for some Fermi levels. That leaves out states whose carrier spreads into the host's bands. Such a search misses a lower form in about 4% of cases. r²SCAN relaxed that start, and moved the light atom (C#1) by ±0.02 Å along three axes. The other force constants began as the perfect supercell's in r²SCAN, with guessed springs for new bonds. Those that a local mode needs were then calculated, by further moves along it, until at least 95% of it lay along calculated moves. That analysis is by our own code. To compare methods, the screened hybrid HSE06 and the GGAs PBEsol and RPBE were each set to relax the defect in that cell, and to move it there along the highest of those modes, up to three (only the highest of a degenerate set), allowing for a small change in their shape. All keep that one lattice. Each method's own would change its values. There is no dispersion term, spin–orbit coupling, temperature or zero-point expansion of the lattice.", "lab_check": "For modes of heavier atoms, r²SCAN passed a check against 45 measured lines in semiconductors, with none in an oxide. It found no mode for one. Its harmonic values of the rest were 2.0% off on average and 9% at worst, and its changes between defects in one host were 8% off, with the right sign in 269 of the 270 that were over 3%. HSE06 was about 2% off, and PBEsol and RPBE 3 to 4% too low. Over both H and heavier atoms, 45 isotope shifts were 4.6% off. Most of the measured lines were read in abstracts, reviews and tables, and no mode in a gap of the host's bands was among them.", "known_error": "In 95 defects in oxides, nitrides and other crystals with wide gaps, a cell of about twice this size changed local modes by 0.5% on average and 2.6% at most, but for one that relaxed otherwise. A 2×2×2 k-mesh changed those of about 120 defects by 0.2% on average and 3% at most. Harder PAW files at 950 eV changed 115 defects' modes by 0.5% on average and 7% at most. Moving every atom changed three defects' by at most 0.2%. A mode near a band's edge can count as local in one cell and not in another, and one can be missed if it's weakly localised, above all in a gap, or if it lies mostly on a displaced neighbour. Under 1,000 cm⁻¹ HSE06's values, which come from its forces, are now and then rough. ", "definitions": "A local mode here lies outside the perfect crystal's phonon bands (over 1% above their top, or in a gap and 2.5% clear of them), and has at least 30% of its kinetic energy on the light atoms and their neighbours. The defect's other atoms may have modes of their own, which are given apart, and only where they were calculated and lie over 2% above the bands. The point group is that of the atoms within about 3 Å of the defect, to 0.05 Å. Modes that it makes degenerate are given as one, at their mean, since the cell's shape and its k-points can split them, and can lower the point group too. Wavenumbers are harmonic unless they're called anharmonic, and are for each element's commonest isotope. Whether a mode shows in infrared absorption or Raman scattering isn't calculated. A light atom's force constants and own wavenumbers are with every other atom held, along its three principal axes, and aren't lines of a spectrum. Its quartiles are those of the wavenumbers among which its kinetic energy along that axis is shared once all atoms move. Inside the host's bands these are rough, since they rest mostly on the perfect crystal's force constants, and are no sharp lines. A small v is a vacancy.", "notes": ["In the search this charge was stable over less than 0.15 eV of Fermi levels in HSE06, so it may not occur in equilibrium.", "The calculated moves show that the defect has a further mode above the host's bands, higher than any that is listed. It has no value here, as it lies mostly on other atoms, or wasn't calculated in full."], "structure_in_r²SCAN": {"shape": "One Ge lies on a 4-fold site of Si, with 4 N at 1.82 to 1.89 Å. One C lies 0.53 Å from a 4-fold site of Si, with 3 N at 1.43 to 1.46 Å. Those two atoms are 3.02 Å apart.", "point_group": "C1", "atoms_Å": {"C#1": "0.000 0.000 0.000", "N#2": "-1.222 -0.705 -0.240", "N#3": "1.219 -0.708 -0.321", "N#4": "-0.017 1.083 0.977", "Ge#5": "-2.096 -1.136 -1.855", "Si#6": "0.005 0.341 -3.376", "N#7": "-0.018 1.297 -2.059", "Si#8": "-2.218 -1.227 1.079"}, "largest_force_left_eV/Å": 0.007}, "electrons_in_r²SCAN": {"net_spin_μB": 1, "moments_in_the_atoms'_spheres_μB": {"C#1": 0.47, "Ge#5": 0.05}, "least_gap_within_one_spin_at_the_k_point_eV": 2.54, "energies_of_other_net_spins_above_it_unrelaxed_eV": {"3 μB": 4.82}}, "top_of_the_host's_phonon_bands_in_r²SCAN": "1121 cm⁻¹, from the force constants of a perfect cell of 168 sites. Those lack the long-range field of the longest longitudinal optical waves, which may lie higher, or in a gap. Without that field a gap among the optical bands can also close, and a mode in it then isn't listed.", "local_modes": [{"r²SCAN_wavenumber_cm⁻¹": 816, "degeneracy": 1, "lies": "in the gap between the host's phonon bands, from 735 to 854 cm⁻¹", "motion": "It's mostly a motion of other atoms, with under a tenth of its kinetic energy on C#1.", "shares_of_its_kinetic_energy": {"N#2": 0.31, "N#4": 0.12, "N#7": 0.08, "Si#8": 0.07, "Si#6": 0.07, "N#3": 0.04, "C#1": 0.02}, "moves_for_a_longest_of_1": {"C#1": "0.22 0.14 0.15", "N#2": "-0.01 -0.11 -0.99", "N#3": "0.27 0.23 -0.08", "N#4": "0.05 0.20 0.58", "Si#6": "0.03 -0.19 -0.28", "N#7": "0.05 -0.23 0.45", "Si#8": "-0.13 -0.05 0.31"}, "changes_of_bonds_with_those_moves": {"C#1–N#2": 0.51, "C#1–N#4": 0.33}, "isotopes_in_r²SCAN": [{"change": "¹³C in place of ¹²C at C#1", "wavenumber_cm⁻¹": 815, "shift_cm⁻¹": -0.8}, {"change": "¹⁵N in place of ¹⁴N at N#2", "wavenumber_cm⁻¹": 808, "shift_cm⁻¹": -7.5}], "by_method_cm⁻¹": {"r²SCAN": 816, "HSE06": 826, "PBEsol": 798, "RPBE": 806}, "methods'_range_as_%_of_their_mean": 3.4}], "light_atoms_in_r²SCAN": [{"atom": "C#1", "neighbours_Å": {"N#2": 1.431, "N#3": 1.445, "N#4": 1.459}, "principal_axes": [{"axis": "1.00 0.06 -0.02", "force_constant_eV/Å²": 38.4, "own_wavenumber_cm⁻¹": 933, "quartiles_cm⁻¹": [720, 1050, 1130]}, {"axis": "-0.04 0.81 0.58", "force_constant_eV/Å²": 37.6, "own_wavenumber_cm⁻¹": 923, "quartiles_cm⁻¹": [670, 1020, 1100]}, {"axis": "0.05 -0.58 0.81", "force_constant_eV/Å²": 7.1, "own_wavenumber_cm⁻¹": 401, "quartiles_cm⁻¹": [330, 380, 440]}]}], "bonds_by_method_Å": {"mean from C#1 to N#2, N#3 and N#4": {"r²SCAN": 1.445, "HSE06": 1.44, "PBEsol": 1.432, "RPBE": 1.439}}, "host_crystal": {"primitive_cell_Å": ["0.0000 0.0000 -2.9061", "3.8027 -6.5865 0.0000", "-7.6055 0.0000 0.0000"], "supercell_matrices": {"84 sites": [[2, 1, 0], [2, -1, -1], [-2, 0, -1]]}}, "run_times": ["r²SCAN relaxation, force constants and local modes, in VASP, in the small cell (84 atoms): 4,280 s on 16 vCPUs (AMD EPYC).", "HSE06 relaxation and displacements, in VASP, in the small cell (84 atoms): 1,024 s on 32 vCPUs (Intel Xeon).", "PBEsol relaxation and displacements, in VASP, in the small cell (84 atoms): 513 s on 16 vCPUs (AMD EPYC).", "RPBE relaxation and displacements, in VASP, in the small cell (84 atoms): 390 s on 16 vCPUs (AMD EPYC).", "r²SCAN single point at another spin, in VASP, in the small cell (84 atoms): 173 s on 16 vCPUs (Intel Xeon)."]}